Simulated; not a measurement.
{"formula": "K2RaPb4", "space_group": "C2/c", "property": "plasma frequency and Fermi velocity", "method": {"name": "r²SCAN", "program": "The DFT code and BoltzTraP2 26.3.1", "known_error": "In our tests on 28 metals, its plasma frequencies missed the measured ones by 13% in the median and were mostly too high, most of all in the magnets Fe and FeSn, at 1.7 and 2.6 times the measured."}, "notes": ["The remaining notes are on the crystal's structure and ground state.", "Nearly all the compounds of Ra from which the hull is built are copies of like elements' compounds, so a missing competing phase is likelier than usual."], "caution": "Some of these results are doubtful; see the notes after them.", "structure": {"cell": {"a": 21.053, "b": 7.434, "c": 7.059, "beta": 93.95}, "sites": [["K", "8f", 0.1993, 0.0877, 0.2005], ["Ra", "4e", 0, 0.2692, 0.25], ["Pb", "8f", 0.0747, 0.2277, 0.7708], ["Pb", "8f", 0.1491, 0.4824, 0.5165]], "relaxed_in": "r²SCAN", "starting_structure": "a guess, made by putting other elements into another crystal's structure, with its cell estimated from like compounds, by learned potentials and a fit to DFT's volumes"}, "values": {"plasma_frequency_eV": null, "rms_fermi_velocity_1e5_m_per_s": null, "resistivity_times_mean_free_path_1e-16_ohm_m2": null}, "ground_state": {"method": "r²SCAN", "program": "dft", "energy_above_hull_meV_per_atom": 12, "magnetic_order": "none"}, "notes_on_the_results": {"notes": ["The sums over the Fermi surface are at 300 K, without spin–orbit coupling. The plasma frequency is Drude's, unscreened. All electrons are taken to have one mean free path λ, which isn't calculated. Correlations that make electrons heavier are left out. The figures below failed a check, so they are only a guide, and aren't given as values.", "The plasma frequency is 2.26 eV along c, 0.19 normal to the bc plane and 0.13 along b, with a root mean square of 1.31. The root-mean-square velocity is 5.57 × 10⁵ m/s. On their own k-mesh, these sums have 0.083 states per eV and atom at the Fermi level.", "The resistivity times λ is 65.8 × 10⁻¹⁶ Ω m² along c, 3800 normal to the bc plane and 7500 along b, with a harmonic mean of 192. A product of over 999 isn't given as a value, since it is only rough, and the k-mesh's noise can make it far too low.", "The figures for some directions aren't settled, since a plasma frequency differs by 0.56 eV between the two densest k-meshes that were used.", "These figures fail our check of the slopes at some points, where the interpolated ones are about 29% too shallow.", "The remaining notes are on the crystal's structure and ground state.", "The ground state's bands, in r²SCAN, touch or overlap only slightly, and that functional can close a real gap."]}, "run_times": {"this_property": ["r²SCAN single point with band energies, 20 runs (14 atoms, 48 k-points): from 18 s (bands at 48 k-points) to 10 min (bands at 2,086 k-points) on 16 vCPUs (Intel Xeon), summing to 96 min.", "BoltzTraP2, band interpolation and Boltzmann transport, 5 runs (14 atoms): from 2 s (4 bands, 48 irreducible k-points) to 17 s (5 bands, 2,139 irreducible k-points) on 4 vCPUs (AMD EPYC), summing to 26 s.", "BoltzTraP2, band interpolation and Boltzmann transport, 2 runs (14 atoms, 5 bands): 74 s (6,161 irreducible k-points) and 8.0 min (12,514 irreducible k-points) on 32 vCPUs.", "Together these used 31 vCPU-hours."]}}